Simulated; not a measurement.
{"material": "amorphous Al₅₁Si₄₉ oxynitride with 34% N", "family": "silicate, aluminate and oxynitride glasses", "design": {"Al": 51, "Mg": 0, "Sr": 0, "La": 0, "Y": 0, "Sc": 0, "Ta": 0, "Ti": 0, "nitrogen": 34}, "nominal_atomic_percent": {"Al": 20.47, "Si": 19.67, "O": 39.51, "N": 20.35}, "method": "One small cell of this glass, which a learned potential quenched from the melt. r²SCAN in the DFT code relaxed the atoms without spin, in a cell whose volume the potential had set, and HSE06 was run on the result. A gap lies between a cell's highest filled and lowest empty levels at Γ, so tail and defect states count. The formation energy is from the elements' crystals and O₂ and N₂ molecules, with no correction. The quench is many orders of magnitude faster than any real melt's, and the glass has no hydrogen or pores, so a deposited film may be denser or lighter. This composition may crystallise, unmix or lose nitrogen when it is really melted.", "check_against_measurements": "None of these values has been checked against measurements.", "atoms_in_the_cell": {"Al": 17, "N": 17, "O": 32, "Si": 16}, "shows_crystalline_order": false, "formation_energy_ev_per_atom": -2.297, "r2scan_gap_ev": 3.406, "hse06_gap_ev": 4.354, "relaxation": {"converged": true, "steps": 6, "energy_change_ev": -0.113, "largest_force_left_ev_per_angstrom": 0.024}, "structure_from_the_learned_potential": {"cubic_cell_side_angstrom": 9.906, "positions_angstrom": {"Al": [[2.119, 5.445, 5.985], [5.713, 5.736, 1.741], [3.906, 5.155, 8.761], [1.453, 2.464, 7.254], [1.291, 1.802, 0.679], [1.303, 5.748, 9.366], [8.174, 1.047, 3.535], [4.306, 0.856, 0.566], [3.518, 3.811, 1.335], [2.53, 0.22, 7.941], [8.033, 8.11, 2.227], [3.649, 7.809, 0.024], [1.721, 3.067, 3.689], [3.674, 0.372, 3.758], [7.084, 8.198, 4.886], [9.891, 7.869, 5.326], [9.615, 4.292, 5.984]], "N": [[8.4, 1.019, 8.289], [5.144, 4.385, 0.613], [0.456, 6.071, 5.47], [9.109, 7.991, 0.596], [4.881, 0.351, 5.034], [9.804, 3.451, 7.534], [5.815, 4.858, 3.421], [6.078, 1.633, 6.918], [8.568, 7.409, 4.017], [6.854, 2.232, 4.048], [5.828, 7.811, 6.242], [5.752, 1.611, 9.623], [8.35, 4.54, 4.715], [4.431, 7.135, 1.546], [9.53, 5.299, 0.094], [0.839, 0.84, 6.524], [4.844, 3.82, 8.018]], "O": [[7.356, 6.739, 8.59], [3.756, 8.349, 4.117], [1.477, 3.673, 5.428], [7.423, 3.551, 8.978], [4.591, 3.246, 5.324], [3.537, 9.53, 9.433], [0.79, 9.217, 8.535], [6.25, 8.126, 3.28], [9.76, 1.604, 4.079], [8.065, 9.832, 2.291], [4.368, 9.826, 2.172], [0.982, 3.146, 2.068], [1.006, 9.003, 4.503], [2.628, 4.838, 0.193], [3.153, 2.089, 1.114], [2.297, 5.542, 7.771], [0.087, 5.342, 2.694], [9.579, 2.708, 0.271], [6.259, 9.129, 8.535], [1.844, 7.446, 0.024], [8.066, 3.74, 2.169], [7.527, 0.04, 5.016], [2.274, 1.358, 4.066], [4.661, 6.906, 8.657], [9.022, 8.603, 6.669], [3.273, 3.906, 3.148], [3.249, 8.895, 6.809], [3.586, 5.631, 5.101], [7.28, 6.533, 1.347], [3.217, 1.842, 7.018], [1.128, 0.068, 1.121], [1.704, 1.675, 8.855]], "Si": [[0.92, 0.648, 4.846], [4.726, 8.226, 2.736], [4.406, 4.498, 4.29], [8.35, 6.575, 0.039], [6.313, 1.19, 5.274], [4.651, 2.639, 6.85], [6.643, 0.818, 8.359], [9.255, 5.832, 4.056], [4.433, 8.755, 5.735], [6.09, 7.604, 7.956], [9.538, 4.145, 1.491], [0.666, 8.707, 0.232], [8.81, 2.733, 8.699], [5.847, 3.334, 9.362], [9.565, 9.905, 7.486], [7.223, 3.836, 3.626]]}}, "structure_relaxed_by_dft": {"cubic_cell_side_angstrom": 9.906, "positions_angstrom": {"Al": [[2.112, 5.443, 5.986], [5.723, 5.73, 1.724], [3.933, 5.139, 8.792], [1.435, 2.483, 7.233], [1.276, 1.791, 0.667], [1.307, 5.715, 9.378], [8.198, 1.043, 3.551], [4.3, 0.846, 0.554], [3.515, 3.801, 1.354], [2.504, 0.237, 7.903], [8.084, 8.139, 2.211], [3.641, 7.818, 0.009], [1.67, 3.07, 3.713], [3.67, 0.372, 3.746], [7.086, 8.193, 4.868], [9.88, 7.879, 5.326], [9.565, 4.321, 6.019]], "N": [[8.397, 1.031, 8.283], [5.131, 4.387, 0.599], [0.455, 6.088, 5.485], [9.105, 8.003, 0.567], [4.913, 0.341, 4.994], [9.794, 3.458, 7.551], [5.806, 4.854, 3.409], [6.07, 1.61, 6.925], [8.584, 7.416, 4.001], [6.9, 2.238, 4.067], [5.83, 7.817, 6.237], [5.746, 1.604, 9.632], [8.335, 4.566, 4.721], [4.439, 7.138, 1.526], [9.531, 5.305, 0.122], [0.853, 0.835, 6.534], [4.844, 3.81, 8.016]], "O": [[7.351, 6.719, 8.588], [3.742, 8.351, 4.113], [1.465, 3.684, 5.451], [7.412, 3.545, 8.963], [4.617, 3.246, 5.327], [3.533, 9.532, 9.411], [0.797, 9.223, 8.528], [6.239, 8.122, 3.273], [9.789, 1.646, 4.088], [8.098, 9.852, 2.294], [4.35, 9.81, 2.163], [0.984, 3.14, 2.057], [0.967, 9.021, 4.479], [2.629, 4.823, 0.207], [3.151, 2.082, 1.105], [2.302, 5.521, 7.78], [0.102, 5.318, 2.714], [9.551, 2.687, 0.293], [6.283, 9.114, 8.546], [1.838, 7.434, 0.012], [8.052, 3.752, 2.167], [7.545, 0.039, 5.024], [2.283, 1.366, 4.096], [4.656, 6.908, 8.659], [9.037, 8.6, 6.689], [3.251, 3.899, 3.169], [3.244, 8.912, 6.779], [3.592, 5.621, 5.116], [7.297, 6.525, 1.355], [3.218, 1.854, 7.007], [1.126, 0.058, 1.107], [1.701, 1.696, 8.846]], "Si": [[0.923, 0.656, 4.852], [4.724, 8.22, 2.73], [4.409, 4.491, 4.296], [8.352, 6.57, 0.047], [6.335, 1.19, 5.275], [4.657, 2.631, 6.849], [6.639, 0.812, 8.37], [9.268, 5.834, 4.06], [4.448, 8.763, 5.729], [6.092, 7.599, 7.953], [9.528, 4.134, 1.494], [0.665, 8.705, 0.215], [8.802, 2.734, 8.71], [5.84, 3.322, 9.357], [9.558, 0.008, 7.491], [7.22, 3.841, 3.633]]}}, "run_times": ["a learned potential's quench at 7 K/ps in LAMMPS, 4 melts to a run, 4 runs (399 to 401 atoms): 4,269 to 4,838 s each on 4 vCPUs (AMD EPYC).", "a learned potential's quench of 6 small cells in LAMMPS (80 atoms): 270 s on 4 vCPUs (AMD EPYC).", "r²SCAN relaxation, 6 runs (80 to 82 atoms): 17 to 44 s each on 16 vCPUs (Intel Xeon).", "r²SCAN single point, 6 runs (80 to 82 atoms): 6 to 11 s each on 16 vCPUs (AMD EPYC, Intel Xeon).", "HSE06 single point, 6 runs (80 to 82 atoms): 21 to 29 s each on 16 vCPUs (Intel Xeon)."]}